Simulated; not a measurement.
{"material": "P-31m Ta₂N(10-10) on F-43m BeSe(110)", "family": "metals on semiconductors and insulators", "design": {"substrate": "BeSe", "film": "Ta2N", "fit": 1}, "method": "One abrupt interface between two stoichiometric slabs in vacuum, at 0 K, with the film strained to the substrate. Indices are on the axes of each space group's standard setting. Each crystal was relaxed beforehand in r²SCAN+rVV10 in VASP. The learned potential PET-MAD ranked its faces and endings, and with D3 chose the arrangement, and but for magnetic metals and some other magnets set the film's thinning and inner displacements and each slab's far face, which DFT holds as they are. r²SCAN+rVV10 in our DFT code (PAW, 480 eV, dipole correction) relaxed up to 6 Å on each side of the interface, and the same atoms of each slab alone, for up to three pairs of endings. The values are those of the pair with the highest work of separation less the cost of its two cuts, which is the potential's less what the bare slabs gain in DFT. Band edges are those of the unstrained bulk crystals in HSE06, plus any spin–orbit shift from r²SCAN in VASP, lined up by the atoms' potentials in each slab's middle, and followed to the interface along any field there.", "check_against_measurements": {"summary": "The barriers were compared with published measurements on 249 pairs, whatever face was measured and with a pair's two barriers related by its measured gap, and were 0.45 eV off for electrons and 0.53 for holes (root mean square), with the largest misses on wide gaps. Their differences between two substrates under one metal beat predicting none, though for electrons only narrowly without the gaps of over 5 eV, but those between two metals on one substrate didn't: they were 0.44 eV off against 0.38, though 70% of those measured at 0.2 eV or more had the right sign. The works were compared with those of 62 pairs, mostly from liquid drops on ceramics or glass and then raised by 28% (the median by which the solid metals' calculated surface energies exceed their liquids' measured surface tensions), and were 0.76 J/m² too high on average, most of all on nitrides, SiC and diamond, and their differences were worse than predicting none (1.04 against 0.54 J/m²). The dipole is unchecked. Where two metals' barriers were calculated to differ by 0.65 eV or more, the measured difference was typically a third of that, so a ranking of metals is the calculation's, and may not hold in real contacts. The 25 electron barriers that were calculated at 0.6 eV or less, with 1.5 eV or more for holes, were 0.5 eV too low on average. About a fifth of the library was added after this comparison: most of its magnets, ordered alloys and semimetals, every crystal of over 24 atoms, and those with Pr, Nd or a noble gas. Eleven electron barriers with those metals, seven of them Cr's, were then 0.77 eV off, or 0.43 without Cr on BN, which was 2.2 eV too low. Three more were stopped unfinished.", "properties": {"electron barrier": {"bar": "missed, with an error in a change of substrate of 0.63 eV, against a bar of 0.40 and 1.31 for predicting no change", "least_change_taken_as_resolved": "0.65 eV"}, "hole barrier": {"bar": "missed, with an error in a change of substrate of 0.80 eV, against a bar of 0.40 and 1.71 for predicting no change", "least_change_taken_as_resolved": "0.8 eV"}}, "failed": {"a barrier's change between two metals on one substrate": "an error of 0.44 eV, against a bar of 0.40 and 0.38 for predicting no change", "work of separation": "an error in a change of 1.04 J/m², against a bar of 0.45 and 0.54 for predicting no change"}}, "known_limit": "Against measurements of liquid metals on crystals with a gap, this method's works of separation did worse than predicting no change. They are those of ideal, clean faces, and can be many times the measured ones, above all on diamond, SiC and nitrides. Our DFT code often warns that a k-mesh, which is shifted off Γ, lacks the crystal's symmetry. For 107 bulk crystals with that warning, the HSE06 gaps were within 0.1 eV of VASP's. Its effect on the slabs is untested.", "warnings": ["Nothing tests how far the two crystals would react in time, or whether this interface could be grown. Other faces, endings or oxygen contents can give very different values."], "substrate": {"formula": "BeSe", "space_group": "F-43m", "lattice_lengths_A": [5.156, 5.156, 5.156], "face": "(110)", "cells_in_the_ending": 1, "outer_planes_before_relaxing": "BeSe, BeSe at 1.8 Å", "on_the_relaxed_bare_face": "each element's outermost atom lies at a depth of 0.0 Å for Se and 0.5 Å for Be", "hse06_gap_eV": 3.34, "r2scan_rvv10_gap_without_spin_orbit_coupling_eV": 3.06, "spin_orbit_coupling_included": true, "bare_ionisation_energy_eV": 6.39, "bare_electron_affinity_eV": 3.05}, "film": {"formula": "Ta2N", "space_group": "P-31m", "lattice_lengths_A": [5.279, 5.279, 4.923], "face": "(10-10)", "cells_in_the_ending": 1, "outer_planes_before_relaxing": "Ta₂N, Ta₂N at 1.5 Å", "on_the_relaxed_bare_face": "each element's outermost atom lies at a depth of 0.0 Å for N and 0.2 Å for Ta", "note": "The lattice lengths are the unstrained crystal's, and the bare levels the strained film's.", "bare_work_function_eV": 4.23}, "fit": "3 cells of Ta₂N(10-10) on 4 of BeSe(110), with [1-210] along [001], in 75.2 Å² and 161 atoms; the film is strained by −1.3% and −2.3% in the plane and +1.6% along its normal", "values": {"electron_barrier_eV": 1.05, "hole_barrier_eV": 2.29, "work_of_separation_J_per_m2": 1.6, "shortest_distance_across_A": 1.62, "interface_dipole_eV": 0.13}, "standard_errors": {}, "definitions": {"electron_barrier_eV": "The substrate's conduction edge less the Fermi level.", "hole_barrier_eV": "The Fermi level less the substrate's valence edge.", "work_of_separation_J_per_m2": "The energy to part the interface into two relaxed slabs, with the film still strained.", "shortest_distance_across_A": "The shortest distance between an atom of the substrate and one of the film.", "interface_dipole_eV": "How far joining raises the film's levels against the substrate's, from where a common vacuum level puts them."}, "search": ["the learned potential PET-MAD, with D3's dispersion, relaxed 32 placings, and has a work of separation of 1.82 J/m² for this one", "BeSe ends, before relaxing and in one cell of its face, in BeSe, BeSe at 1.8 Å", "Ta₂N ends, before relaxing and in one cell of its face, in Ta₂N, Ta₂N at 1.5 Å"], "other_endings": [], "bonding": "shortest distance across 1.62 Å (N–Be, the film's atom first); contacts within 1.17 times their covalent radii and 0.7 Å of both atoms' shortest: N–Be 2.7 per nm² at 1.62–1.71 Å, Ta–Be 2.7 per nm² at 2.46–2.76 Å, Ta–Se 9.3 per nm² at 2.56–2.89 Å", "structure": {"cell_A": [[0.0, 5.156, 0.0], [-14.582, 0.0, 0.0], [0.0, 0.0, 44.8]], "symbols": "Be Se Be Se Be Se Be Se Be Se Be Se Be Se Be Se Be Se Be Se Be Se Be Se Be Se Be Se Be Se Be Se Be Se Be Se Be Se Be Se Be Se Be Se Be Se Be Se Be Se Be Se Be Se Be Se Be Se Be Se Be Se Be Se Be Se Be Se Be Se Be Se Be Se Be Se Be Se Be Se Ta Ta N Ta Ta N Ta Ta N Ta Ta N Ta Ta N Ta Ta N Ta Ta N Ta Ta N Ta Ta N Ta Ta N Ta Ta N Ta Ta N Ta Ta N Ta Ta N Ta Ta N Ta Ta N Ta Ta N Ta Ta N Ta Ta N Ta Ta N Ta Ta N Ta Ta N Ta Ta N Ta Ta N Ta Ta N Ta Ta N Ta Ta N", "substrate_atoms": 80, "positions_from_the_learned_potential_A": [[-9.11, 2.21, 7.51], [-10.93, 1.21, 6.96], [-10.93, 0.01, 8.84], [-9.11, 3.87, 8.9], [-9.11, 2.57, 10.73], [-10.94, 1.28, 10.71], [-10.94, 0.0, 12.53], [-9.11, 3.87, 12.53], [-9.11, 2.58, 14.35], [-10.94, 1.29, 14.35], [-10.94, 0.0, 16.18], [-9.11, 3.87, 16.18], [-9.11, 2.58, 18.0], [-10.94, 1.29, 18.0], [-10.95, 0.04, 19.84], [-9.13, 3.91, 19.81], [-9.11, 2.64, 21.57], [-10.94, 1.39, 21.75], [-10.41, 0.51, 23.69], [-8.98, 3.96, 23.44], [-5.47, 2.21, 7.51], [-7.29, 1.21, 6.96], [-7.29, 0.01, 8.84], [-5.47, 3.87, 8.9], [-5.47, 2.57, 10.73], [-7.29, 1.28, 10.71], [-7.29, 0.0, 12.53], [-5.47, 3.87, 12.53], [-5.47, 2.58, 14.35], [-7.29, 1.29, 14.35], [-7.29, 0.0, 16.18], [-5.47, 3.87, 16.18], [-5.47, 2.58, 18.0], [-7.29, 1.29, 18.0], [-7.29, 5.15, 19.75], [-5.46, 3.88, 19.78], [-5.43, 2.51, 21.46], [-7.3, 1.35, 21.53], [-7.15, 5.1, 23.09], [-5.43, 3.75, 23.28], [-1.82, 2.21, 7.51], [-3.64, 1.21, 6.96], [-3.64, 0.01, 8.84], [-1.82, 3.87, 8.9], [-1.82, 2.57, 10.73], [-3.64, 1.28, 10.71], [-3.65, 0.0, 12.53], [-1.82, 3.87, 12.53], [-1.82, 2.58, 14.35], [-3.65, 1.29, 14.35], [-3.65, 0.0, 16.18], [-1.82, 3.87, 16.18], [-1.82, 2.58, 18.0], [-3.65, 1.29, 18.0], [-3.64, 5.15, 19.8], [-1.82, 3.87, 19.77], [-1.83, 2.46, 21.45], [-3.66, 1.23, 21.68], [-3.67, 5.01, 23.55], [-1.84, 3.84, 23.13], [-12.76, 2.21, 7.51], [-14.58, 1.21, 6.96], [-14.58, 0.01, 8.84], [-12.76, 3.87, 8.9], [-12.76, 2.57, 10.73], [-14.58, 1.28, 10.71], [-14.58, 0.0, 12.53], [-12.76, 3.87, 12.53], [-12.76, 2.58, 14.35], [-14.58, 1.29, 14.35], [-14.58, 0.0, 16.18], [-12.76, 3.87, 16.18], [-12.76, 2.58, 18.0], [-14.58, 1.29, 18.0], [-14.58, 0.0, 19.82], [-12.75, 3.88, 19.85], [-12.82, 2.63, 21.67], [-0.0, 1.28, 21.69], [-0.26, 0.17, 23.7], [-13.04, 3.89, 23.53], [-14.41, 2.54, 37.68], [-1.92, 4.34, 37.67], [-0.87, 0.86, 37.84], [-2.1, 1.73, 36.26], [-14.24, 5.14, 36.26], [-13.02, 3.43, 36.32], [-2.12, 4.28, 34.7], [-14.21, 2.59, 34.7], [-0.87, 0.86, 34.7], [-14.22, 0.0, 33.16], [-2.11, 1.71, 33.16], [-0.87, 3.44, 33.17], [-2.09, 4.29, 31.61], [-14.24, 2.58, 31.61], [-13.02, 0.86, 31.61], [-2.11, 1.7, 30.06], [-14.22, 5.15, 30.07], [-0.87, 3.43, 30.05], [-14.21, 2.57, 28.51], [-2.12, 4.28, 28.54], [-0.87, 0.85, 28.52], [-2.06, 1.7, 26.92], [-14.23, 5.15, 27.0], [-13.03, 3.41, 26.95], [-1.96, 4.29, 25.59], [-14.31, 2.53, 25.48], [-0.73, 0.8, 25.23], [-4.69, 2.54, 37.68], [-6.78, 4.34, 37.67], [-5.73, 0.86, 37.84], [-6.96, 1.73, 36.26], [-4.51, 5.14, 36.26], [-3.3, 3.43, 36.32], [-6.98, 4.28, 34.7], [-4.49, 2.59, 34.7], [-5.73, 0.86, 34.7], [-4.5, 0.0, 33.16], [-6.97, 1.71, 33.16], [-5.73, 3.44, 33.17], [-6.95, 4.29, 31.61], [-4.52, 2.58, 31.61], [-3.3, 0.86, 31.61], [-6.97, 1.72, 30.06], [-4.49, 0.0, 30.05], [-5.73, 3.44, 30.04], [-4.48, 2.58, 28.51], [-6.97, 4.3, 28.51], [-5.72, 0.86, 28.51], [-6.97, 1.73, 26.98], [-4.47, 0.02, 26.91], [-3.29, 3.41, 26.95], [-6.91, 4.39, 25.5], [-4.68, 2.58, 25.54], [-5.76, 0.91, 25.44], [-9.55, 2.54, 37.68], [-11.64, 4.34, 37.67], [-10.59, 0.86, 37.84], [-11.82, 1.73, 36.26], [-9.38, 5.14, 36.26], [-8.16, 3.43, 36.32], [-11.84, 4.28, 34.7], [-9.35, 2.59, 34.7], [-10.59, 0.86, 34.7], [-9.36, 0.0, 33.16], [-11.83, 1.71, 33.16], [-10.59, 3.44, 33.17], [-11.81, 4.29, 31.61], [-9.38, 2.58, 31.61], [-8.16, 0.86, 31.61], [-11.84, 1.71, 30.07], [-9.36, 0.01, 30.07], [-10.6, 3.44, 30.07], [-9.36, 2.6, 28.54], [-11.85, 4.28, 28.56], [-10.6, 0.86, 28.55], [-11.82, 1.67, 26.97], [-9.38, 0.01, 27.03], [-8.17, 3.46, 26.95], [-11.65, 4.26, 25.63], [-9.51, 2.54, 25.58], [-10.58, 0.82, 25.27]], "relaxed_positions_A": [[-9.11, 2.21, 7.51], [-10.93, 1.21, 6.96], [-10.93, 0.01, 8.84], [-9.11, 3.87, 8.9], [-9.11, 2.57, 10.73], [-10.94, 1.28, 10.71], [-10.94, 0.0, 12.53], [-9.11, 3.87, 12.53], [-9.11, 2.58, 14.35], [-10.94, 1.29, 14.35], [-10.94, 0.0, 16.18], [-9.11, 3.87, 16.18], [-9.11, 2.58, 18.0], [-10.94, 1.29, 18.0], [-10.94, 0.03, 19.88], [-9.12, 3.89, 19.82], [-9.1, 2.62, 21.63], [-10.92, 1.36, 21.76], [-10.32, 0.52, 23.75], [-8.96, 3.94, 23.48], [-5.47, 2.21, 7.51], [-7.29, 1.21, 6.96], [-7.29, 0.01, 8.84], [-5.47, 3.87, 8.9], [-5.47, 2.57, 10.73], [-7.29, 1.28, 10.71], [-7.29, 0.0, 12.53], [-5.47, 3.87, 12.53], [-5.47, 2.58, 14.35], [-7.29, 1.29, 14.35], [-7.29, 0.0, 16.18], [-5.47, 3.87, 16.18], [-5.47, 2.58, 18.0], [-7.29, 1.29, 18.0], [-7.29, 5.14, 19.77], [-5.46, 3.88, 19.77], [-5.42, 2.51, 21.49], [-7.28, 1.34, 21.53], [-7.11, 5.19, 23.19], [-5.42, 3.76, 23.29], [-1.82, 2.21, 7.51], [-3.64, 1.21, 6.96], [-3.64, 0.01, 8.84], [-1.82, 3.87, 8.9], [-1.82, 2.57, 10.73], [-3.64, 1.28, 10.71], [-3.65, 0.0, 12.53], [-1.82, 3.87, 12.53], [-1.82, 2.58, 14.35], [-3.65, 1.29, 14.35], [-3.65, 0.0, 16.18], [-1.82, 3.87, 16.18], [-1.82, 2.58, 18.0], [-3.65, 1.29, 18.0], [-3.63, 5.15, 19.83], [-1.82, 3.86, 19.77], [-1.82, 2.47, 21.49], [-3.65, 1.24, 21.68], [-3.66, 4.97, 23.59], [-1.85, 3.88, 23.14], [-12.76, 2.21, 7.51], [-14.58, 1.21, 6.96], [-14.58, 0.01, 8.84], [-12.76, 3.87, 8.9], [-12.76, 2.57, 10.73], [-14.58, 1.28, 10.71], [-14.58, 0.0, 12.53], [-12.76, 3.87, 12.53], [-12.76, 2.58, 14.35], [-14.58, 1.29, 14.35], [-14.58, 0.0, 16.18], [-12.76, 3.87, 16.18], [-12.76, 2.58, 18.0], [-14.58, 1.29, 18.0], [-14.57, -0.0, 19.84], [-12.74, 3.87, 19.84], [-12.8, 2.6, 21.67], [0.01, 1.28, 21.67], [-0.27, 0.15, 23.75], [-13.06, 3.85, 23.52], [-14.42, 2.52, 37.71], [-1.93, 4.32, 37.71], [-0.88, 0.85, 37.87], [-2.11, 1.72, 36.29], [-14.25, 5.12, 36.29], [-13.04, 3.42, 36.35], [-2.13, 4.27, 34.73], [-14.22, 2.58, 34.74], [-0.88, 0.85, 34.74], [-14.23, -0.01, 33.2], [-2.12, 1.7, 33.2], [-0.88, 3.43, 33.21], [-2.1, 4.28, 31.65], [-14.25, 2.57, 31.65], [-13.03, 0.85, 31.64], [-2.13, 1.7, 30.09], [-14.22, 5.14, 30.09], [-0.87, 3.42, 30.08], [-14.24, 2.57, 28.51], [-2.12, 4.27, 28.58], [-0.88, 0.84, 28.57], [-2.1, 1.67, 26.95], [-14.24, 5.13, 27.01], [-13.04, 3.41, 26.97], [-1.97, 4.28, 25.66], [-14.3, 2.52, 25.5], [-0.73, 0.82, 25.25], [-4.7, 2.52, 37.71], [-6.79, 4.32, 37.71], [-5.74, 0.85, 37.87], [-6.97, 1.72, 36.29], [-4.53, 5.12, 36.29], [-3.31, 3.42, 36.35], [-6.99, 4.27, 34.73], [-4.5, 2.58, 34.74], [-5.74, 0.85, 34.74], [-4.51, -0.01, 33.2], [-6.98, 1.7, 33.2], [-5.74, 3.43, 33.21], [-6.96, 4.28, 31.65], [-4.53, 2.57, 31.65], [-3.31, 0.85, 31.64], [-6.99, 1.71, 30.09], [-4.5, -0.0, 30.08], [-5.75, 3.43, 30.08], [-4.5, 2.58, 28.55], [-6.97, 4.29, 28.52], [-5.74, 0.86, 28.56], [-6.98, 1.73, 27.01], [-4.49, 0.04, 26.93], [-3.31, 3.41, 26.99], [-6.95, 4.41, 25.52], [-4.71, 2.62, 25.61], [-5.78, 0.91, 25.49], [-9.56, 2.52, 37.71], [-11.65, 4.32, 37.71], [-10.61, 0.85, 37.87], [-11.83, 1.72, 36.29], [-9.39, 5.12, 36.29], [-8.17, 3.42, 36.35], [-11.85, 4.27, 34.73], [-9.36, 2.58, 34.74], [-10.61, 0.85, 34.74], [-9.37, -0.01, 33.2], [-11.84, 1.7, 33.2], [-10.61, 3.43, 33.21], [-11.82, 4.28, 31.65], [-9.39, 2.57, 31.65], [-8.17, 0.85, 31.64], [-11.86, 1.7, 30.1], [-9.37, -0.01, 30.11], [-10.61, 3.42, 30.09], [-9.37, 2.59, 28.56], [-11.86, 4.27, 28.57], [-10.62, 0.85, 28.6], [-11.83, 1.66, 27.0], [-9.4, 0.02, 27.04], [-8.19, 3.46, 26.97], [-11.68, 4.27, 25.64], [-9.5, 2.52, 25.6], [-10.58, 0.82, 25.33]], "largest_force_eV_per_A": 0.066}, "run_times": ["structure search with the learned potential PET-MAD and D3 (161 atoms): 299 s on 16 vCPUs (AMD EPYC).", "r²SCAN+rVV10 potentials and edges of a bulk crystal in our DFT code (2 atoms): 5 s on 16 vCPUs (Intel Xeon).", "HSE06 band edges of a bulk crystal in our DFT code (2 atoms): 9 s on 16 vCPUs (AMD EPYC).", "r²SCAN+rVV10 relaxation of a slab in our DFT code, 3 runs (80 to 161 atoms): 105 to 491 s each on 16 vCPUs (AMD EPYC, Intel Xeon).", "r²SCAN+rVV10 single point of a slab in our DFT code, 3 runs (80 to 161 atoms): 41 to 578 s each on 16 vCPUs (AMD EPYC, Intel Xeon)."]}